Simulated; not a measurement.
{"material": "F-43m SiC(110) on Fd-3m Si(110)", "family": "junctions of semiconductors and insulators", "design": {"substrate": "Si", "film": "SiC", "fit": 1}, "method": "One abrupt interface between two stoichiometric slabs in vacuum, at 0 K, with the film strained to the substrate. Indices are on the axes of each space group's standard setting. Each crystal was relaxed beforehand in r²SCAN+rVV10 in VASP. The learned potential PET-MAD ranked its faces and endings, and with D3 chose the arrangement, and but for magnetic metals and some other magnets set the film's thinning and inner displacements and each slab's far face, which DFT holds as they are. r²SCAN+rVV10 in our DFT code (PAW, 480 eV, dipole correction) relaxed up to 6 Å on each side of the interface, and the same atoms of each slab alone, for up to three pairs of endings. The values are those of the pair with the highest work of separation less the cost of its two cuts, which is the potential's less what the bare slabs gain in DFT. Band edges are those of the unstrained bulk crystals in HSE06, plus any spin–orbit shift from r²SCAN in VASP, lined up by the atoms' potentials in each slab's middle, and followed to the interface along any field there.", "check_against_measurements": {"summary": "The valence offsets were compared with published measurements on 103 pairs, whatever face was measured, and the conduction offsets on 40, many of them derived from measured gaps. They were 0.91 and 0.93 eV off (root mean square). Half of the valence offsets were within 0.38 eV, but 19 missed by over 1 eV, and the worst by 3.9 eV. Sorted afterwards, those with a face that is said to be made neutral by a partly filled plane, or with a warning of a field, did no better than predicting no change, and those with a gap of over 6 eV were about 1.2 eV off. The work and the dipole are unchecked. About a fifth of the library was added after this comparison: most of its magnets, ordered alloys and semimetals, every crystal of over 24 atoms, and those with Pr, Nd or a noble gas.", "properties": {"valence offset": {"bar": "missed, with a mean error in a change of 0.92 eV, against a bar of 0.35 and 1.76 for predicting no change", "least_change_taken_as_resolved": "0.95 eV"}, "conduction offset": {"bar": "missed, with a mean error in a change of 0.70 eV, against a bar of 0.35 and 1.42 for predicting no change", "least_change_taken_as_resolved": "0.95 eV"}}}, "known_limit": "Our DFT code often warns that a k-mesh, which is shifted off Γ, lacks the crystal's symmetry. For 107 bulk crystals with that warning, the HSE06 gaps were within 0.1 eV of VASP's. Its effect on the slabs is untested. A slab of diamond, Si, Ge or a Si–Ge alloy has its far face, away from the interface, capped with hydrogen, which the counts of atoms include.", "warnings": ["Nothing tests whether the two crystals would react, or whether this interface could be grown. Other faces, endings or oxygen contents can give very different values."], "caution": "Some of these results are doubtful; see the notes after them.", "substrate": {"formula": "Si", "space_group": "Fd-3m", "lattice_lengths_A": [5.431, 5.431, 5.431], "face": "(110)", "cells_in_the_ending": 1, "outer_planes_before_relaxing": "Si₂, Si₂ at 1.9 Å", "hse06_gap_eV": 1.12, "r2scan_rvv10_gap_without_spin_orbit_coupling_eV": 0.72, "spin_orbit_coupling_included": false, "bare_ionisation_energy_eV": 5.53, "bare_electron_affinity_eV": 4.41}, "film": {"formula": "SiC", "space_group": "F-43m", "lattice_lengths_A": [4.35, 4.35, 4.35], "face": "(110)", "cells_in_the_ending": 1, "outer_planes_before_relaxing": "SiC, SiC at 1.5 Å", "note": "The lattice lengths are the unstrained crystal's, and the bare levels the strained film's.", "hse06_gap_eV": 2.22, "r2scan_rvv10_gap_without_spin_orbit_coupling_eV": 1.68, "spin_orbit_coupling_included": false, "bare_ionisation_energy_eV": 6.86, "bare_electron_affinity_eV": 4.63}, "fit": "3 cells of SiC(110) on 2 of Si(110), with [1-1-2] along [001], in 41.7 Å² and 124 atoms; the film is strained by +1.9% and +1.9% in the plane and −0.4% along its normal", "values": {"valence_offset_eV": -1.44, "conduction_offset_eV": -0.33, "work_of_separation_J_per_m2": 3.34, "shortest_distance_across_A": 1.88, "interface_dipole_eV": -0.1, "alignment": "staggered (type II), with the lower conduction edge in SiC and the higher valence edge in Si"}, "standard_errors": {}, "definitions": {"valence_offset_eV": "The film's valence edge less the substrate's.", "conduction_offset_eV": "The film's conduction edge less the substrate's.", "work_of_separation_J_per_m2": "The energy to part the interface into two relaxed slabs, with the film still strained.", "shortest_distance_across_A": "The shortest distance between an atom of the substrate and one of the film.", "interface_dipole_eV": "How far joining raises the film's levels against the substrate's, from where a common vacuum level puts them."}, "search": ["the learned potential PET-MAD, with D3's dispersion, relaxed 32 placings, and has a work of separation of 3.23 J/m² for this one", "Si ends, before relaxing and in one cell of its face, in Si₂, Si₂ at 1.9 Å", "SiC ends, before relaxing and in one cell of its face, in SiC, SiC at 1.5 Å"], "other_endings": [], "bonding": "shortest distance across 1.88 Å (C–Si, the film's atom first); contacts within 1.17 times their covalent radii and 0.7 Å of both atoms' shortest: C–Si 7.2 per nm² at 1.88–1.99 Å, Si–Si 7.2 per nm² at 2.27–2.55 Å", "structure": {"cell_A": [[0.0, 5.431, 0.0], [-7.681, 0.0, 0.0], [0.0, 0.0, 53.76]], "symbols": "Si Si Si Si Si Si Si Si Si Si Si Si Si Si Si Si Si Si Si Si Si Si Si Si H H Si Si Si Si Si Si Si Si Si Si Si Si Si Si Si Si Si Si Si Si Si Si Si Si H H Si C Si C Si C Si C Si C Si C Si C Si C Si C Si C Si C Si C Si C Si C Si C Si C Si C Si C Si C Si C Si C Si C Si C Si C Si C Si C Si C Si C Si C Si C Si C Si C Si C Si C Si C Si C", "substrate_atoms": 52, "positions_from_the_learned_potential_A": [[-3.83, 1.35, 7.75], [-1.91, 0.02, 7.75], [-1.91, 4.08, 9.65], [-3.83, 2.72, 9.65], [-3.84, 1.36, 11.56], [-1.92, 0.0, 11.57], [-1.92, 4.07, 13.48], [-3.84, 2.72, 13.48], [-3.84, 1.36, 15.4], [-1.92, 0.0, 15.4], [-1.92, 4.07, 17.32], [-3.84, 2.72, 17.32], [-3.84, 1.36, 19.24], [-1.92, 0.0, 19.24], [-1.92, 4.07, 21.16], [-3.84, 2.72, 21.16], [-3.84, 1.36, 23.08], [-1.92, 0.0, 23.08], [-1.93, 4.08, 24.99], [-3.82, 2.73, 24.93], [-3.83, 1.41, 26.83], [-1.93, 5.34, 26.97], [-1.9, 3.7, 28.75], [-4.08, 3.02, 28.52], [-3.83, 2.22, 6.54], [-1.91, 4.58, 6.54], [-7.67, 1.35, 7.75], [-5.75, 0.02, 7.75], [-5.75, 4.08, 9.65], [-7.67, 2.72, 9.65], [-7.68, 1.36, 11.56], [-5.76, 0.0, 11.57], [-5.76, 4.07, 13.48], [0.0, 2.72, 13.48], [0.0, 1.36, 15.4], [-5.76, 0.0, 15.4], [-5.76, 4.07, 17.32], [0.0, 2.72, 17.32], [0.0, 1.36, 19.24], [-5.76, 0.0, 19.24], [-5.76, 4.07, 21.16], [-7.68, 2.72, 21.16], [-7.68, 1.36, 23.08], [-5.76, 0.0, 23.08], [-5.75, 4.06, 25.03], [-0.02, 2.73, 25.03], [-0.03, 1.26, 26.88], [-5.73, 0.11, 26.87], [-5.38, 4.9, 29.08], [-0.49, 1.84, 29.07], [-7.67, 2.22, 6.54], [-5.75, 4.58, 6.54], [-7.54, 1.24, 47.01], [-6.73, 5.1, 47.22], [-7.41, 4.14, 45.79], [-6.75, 2.36, 45.77], [-7.41, 1.42, 44.19], [-6.77, 5.05, 44.22], [-7.41, 4.14, 42.69], [-6.77, 2.34, 42.69], [-7.41, 1.42, 41.16], [-6.77, 5.05, 41.16], [-7.41, 4.14, 39.63], [-6.77, 2.34, 39.63], [-7.41, 1.42, 38.09], [-6.77, 5.05, 38.09], [-7.41, 4.14, 36.56], [-6.77, 2.34, 36.56], [-7.41, 1.43, 35.04], [-6.77, 5.06, 35.05], [-7.41, 4.14, 33.53], [-6.77, 2.34, 33.51], [-7.44, 1.42, 32.01], [-6.73, 5.08, 32.04], [-7.27, 4.17, 30.5], [-6.87, 2.31, 30.45], [-2.42, 3.05, 47.01], [-1.61, 1.48, 47.22], [-2.29, 0.52, 45.79], [-1.63, 4.17, 45.77], [-2.29, 3.23, 44.19], [-1.65, 1.43, 44.22], [-2.29, 0.52, 42.69], [-1.64, 4.15, 42.69], [-2.29, 3.23, 41.16], [-1.65, 1.43, 41.16], [-2.29, 0.52, 39.63], [-1.65, 4.15, 39.63], [-2.29, 3.23, 38.09], [-1.65, 1.43, 38.09], [-2.29, 0.52, 36.56], [-1.65, 4.15, 36.56], [-2.29, 3.24, 35.03], [-1.64, 1.44, 35.04], [-2.3, 0.53, 33.52], [-1.65, 4.16, 33.5], [-2.28, 3.27, 31.94], [-1.67, 1.48, 32.0], [-2.23, 0.58, 30.44], [-1.52, 4.29, 30.48], [-4.98, 4.86, 47.01], [-4.17, 3.29, 47.22], [-4.85, 2.33, 45.79], [-4.19, 0.55, 45.77], [-4.85, 5.04, 44.19], [-4.21, 3.24, 44.22], [-4.85, 2.33, 42.69], [-4.21, 0.53, 42.69], [-4.85, 5.04, 41.16], [-4.21, 3.24, 41.16], [-4.85, 2.33, 39.63], [-4.21, 0.53, 39.63], [-4.85, 5.04, 38.09], [-4.21, 3.24, 38.09], [-4.85, 2.33, 36.56], [-4.21, 0.53, 36.56], [-4.85, 5.04, 35.04], [-4.21, 3.24, 35.03], [-4.85, 2.32, 33.5], [-4.2, 0.51, 33.51], [-4.83, 5.01, 31.99], [-4.22, 3.2, 31.94], [-4.93, 2.19, 30.45], [-4.24, 0.43, 30.4]], "relaxed_positions_A": [[-3.83, 1.35, 7.75], [-1.91, 0.02, 7.75], [-1.91, 4.08, 9.65], [-3.83, 2.72, 9.65], [-3.84, 1.36, 11.56], [-1.92, 0.0, 11.57], [-1.92, 4.07, 13.48], [-3.84, 2.72, 13.48], [-3.84, 1.36, 15.4], [-1.92, 0.0, 15.4], [-1.92, 4.07, 17.32], [-3.84, 2.72, 17.32], [-3.84, 1.36, 19.24], [-1.92, 0.0, 19.24], [-1.92, 4.07, 21.16], [-3.84, 2.72, 21.16], [-3.84, 1.36, 23.08], [-1.92, 0.0, 23.08], [-1.94, 4.1, 25.0], [-3.81, 2.73, 24.94], [-3.84, 1.41, 26.84], [-1.92, 5.34, 26.99], [-1.89, 3.68, 28.76], [-4.09, 3.02, 28.53], [-3.83, 2.22, 6.54], [-1.91, 4.58, 6.54], [-7.67, 1.35, 7.75], [-5.75, 0.02, 7.75], [-5.75, 4.08, 9.65], [-7.67, 2.72, 9.65], [-7.68, 1.36, 11.56], [-5.76, 0.0, 11.57], [-5.76, 4.07, 13.48], [0.0, 2.72, 13.48], [0.0, 1.36, 15.4], [-5.76, 0.0, 15.4], [-5.76, 4.07, 17.32], [0.0, 2.72, 17.32], [0.0, 1.36, 19.24], [-5.76, 0.0, 19.24], [-5.76, 4.07, 21.16], [-7.68, 2.72, 21.16], [-7.68, 1.36, 23.08], [-5.76, 0.0, 23.08], [-5.75, 4.05, 25.03], [-0.03, 2.74, 25.02], [-0.02, 1.28, 26.87], [-5.74, 0.1, 26.86], [-5.38, 4.9, 29.08], [-0.48, 1.81, 29.08], [-7.67, 2.22, 6.54], [-5.75, 4.58, 6.54], [-7.53, 1.23, 47.04], [-6.72, 5.1, 47.26], [-7.4, 4.13, 45.83], [-6.74, 2.36, 45.8], [-7.41, 1.42, 44.23], [-6.76, 5.04, 44.25], [-7.4, 4.14, 42.72], [-6.76, 2.33, 42.72], [-7.4, 1.42, 41.19], [-6.76, 5.05, 41.19], [-7.4, 4.13, 39.66], [-6.76, 2.33, 39.66], [-7.4, 1.42, 38.13], [-6.76, 5.05, 38.13], [-7.4, 4.13, 36.6], [-6.76, 2.33, 36.6], [-7.4, 1.42, 35.07], [-6.76, 5.05, 35.08], [-7.4, 4.14, 33.55], [-6.76, 2.33, 33.54], [-7.43, 1.42, 32.03], [-6.73, 5.07, 32.07], [-7.27, 4.16, 30.53], [-6.87, 2.3, 30.47], [-2.41, 3.04, 47.04], [-1.6, 1.48, 47.26], [-2.28, 0.51, 45.83], [-1.62, 4.17, 45.8], [-2.29, 3.23, 44.23], [-1.64, 1.42, 44.25], [-2.28, 0.52, 42.72], [-1.64, 4.14, 42.72], [-2.28, 3.23, 41.19], [-1.64, 1.42, 41.19], [-2.28, 0.51, 39.66], [-1.64, 4.14, 39.66], [-2.28, 3.23, 38.13], [-1.64, 1.42, 38.13], [-2.28, 0.51, 36.6], [-1.64, 4.14, 36.6], [-2.28, 3.23, 35.06], [-1.64, 1.43, 35.07], [-2.29, 0.53, 33.54], [-1.64, 4.16, 33.52], [-2.27, 3.26, 31.97], [-1.67, 1.46, 32.02], [-2.22, 0.57, 30.45], [-1.51, 4.28, 30.5], [-4.97, 4.85, 47.04], [-4.16, 3.29, 47.26], [-4.84, 2.32, 45.83], [-4.18, 0.55, 45.8], [-4.85, 5.04, 44.23], [-4.2, 3.23, 44.25], [-4.84, 2.33, 42.72], [-4.2, 0.52, 42.72], [-4.84, 5.04, 41.19], [-4.2, 3.23, 41.19], [-4.84, 2.32, 39.66], [-4.2, 0.52, 39.66], [-4.84, 5.04, 38.13], [-4.2, 3.23, 38.13], [-4.84, 2.32, 36.6], [-4.2, 0.52, 36.6], [-4.84, 5.03, 35.07], [-4.2, 3.23, 35.06], [-4.84, 2.31, 33.52], [-4.19, 0.5, 33.53], [-4.83, 5.0, 32.01], [-4.22, 3.19, 31.96], [-4.92, 2.17, 30.46], [-4.24, 0.41, 30.41]], "largest_force_eV_per_A": 0.019}, "notes_on_the_results": {"warnings": ["Alone, the slab of Si has states deep in its gap, as a face that isn't fully reconstructed does. Its bare levels, the dipole and the work may therefore be far from a real surface's.", "Alone, the slab of SiC has states deep in its gap, as a face that isn't fully reconstructed does. Its bare levels, the dipole and the work may therefore be far from a real surface's."]}, "run_times": ["structure search with the learned potential PET-MAD and D3 (124 atoms): 264 s on 16 vCPUs (AMD EPYC).", "r²SCAN+rVV10 potentials and edges of a bulk crystal in our DFT code, 2 runs (2 atoms): 5 to 6 s each on 16 vCPUs (Intel Xeon).", "HSE06 band edges of a bulk crystal in our DFT code, 2 runs (2 atoms): 6 to 8 s each on 16 vCPUs (Intel Xeon).", "r²SCAN+rVV10 relaxation of a slab in our DFT code, 3 runs (52 to 124 atoms): 37 to 121 s each on 16 vCPUs (AMD EPYC).", "r²SCAN+rVV10 single point of a slab in our DFT code, 3 runs (52 to 124 atoms): 18 to 63 s each on 16 vCPUs (AMD EPYC)."]}